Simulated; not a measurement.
{"material": "I4₁/a CaWO₄(112) on P6₃mc CdS(11-20)", "family": "junctions of semiconductors and insulators", "design": {"substrate": "CdS", "film": "CaWO4", "fit": 1}, "method": "One abrupt interface between two stoichiometric slabs in vacuum, at 0 K, with the film strained to the substrate. Indices are on the axes of each space group's standard setting. Each crystal was relaxed beforehand in r²SCAN+rVV10 in VASP. The learned potential PET-MAD ranked its faces and endings, and with D3 chose the arrangement, and but for magnetic metals and some other magnets set the film's thinning and inner displacements and each slab's far face, which DFT holds as they are. r²SCAN+rVV10 in our DFT code (PAW, 480 eV, dipole correction) relaxed up to 6 Å on each side of the interface, and the same atoms of each slab alone, for up to three pairs of endings. The values are those of the pair with the highest work of separation less the cost of its two cuts, which is the potential's less what the bare slabs gain in DFT. Band edges are those of the unstrained bulk crystals in HSE06, plus any spin–orbit shift from r²SCAN in VASP, lined up by the atoms' potentials in each slab's middle, and followed to the interface along any field there.", "check_against_measurements": {"summary": "The valence offsets were compared with published measurements on 103 pairs, whatever face was measured, and the conduction offsets on 40, many of them derived from measured gaps. They were 0.91 and 0.93 eV off (root mean square). Half of the valence offsets were within 0.38 eV, but 19 missed by over 1 eV, and the worst by 3.9 eV. Sorted afterwards, those with a face that is said to be made neutral by a partly filled plane, or with a warning of a field, did no better than predicting no change, and those with a gap of over 6 eV were about 1.2 eV off. The work and the dipole are unchecked. About a fifth of the library was added after this comparison: most of its magnets, ordered alloys and semimetals, every crystal of over 24 atoms, and those with Pr, Nd or a noble gas.", "properties": {"valence offset": {"bar": "missed, with a mean error in a change of 0.92 eV, against a bar of 0.35 and 1.76 for predicting no change", "least_change_taken_as_resolved": "0.95 eV"}, "conduction offset": {"bar": "missed, with a mean error in a change of 0.70 eV, against a bar of 0.35 and 1.42 for predicting no change", "least_change_taken_as_resolved": "0.95 eV"}}}, "known_limit": "Our DFT code often warns that a k-mesh, which is shifted off Γ, lacks the crystal's symmetry. For 107 bulk crystals with that warning, the HSE06 gaps were within 0.1 eV of VASP's. Its effect on the slabs is untested.", "warnings": ["Nothing tests how far the two crystals would react in time, or whether this interface could be grown. Other faces, endings or oxygen contents can give very different values."], "substrate": {"formula": "CdS", "space_group": "P6_3mc", "lattice_lengths_A": [4.149, 4.149, 6.761], "face": "(11-20)", "cells_in_the_ending": 1, "outer_planes_before_relaxing": "Cd₂S₂, Cd₂S₂ at 2.1 Å", "on_the_relaxed_bare_face": "each element's outermost atom lies at a depth of 0.0 Å for S and 0.6 Å for Cd", "hse06_gap_eV": 2.19, "r2scan_rvv10_gap_without_spin_orbit_coupling_eV": 1.59, "spin_orbit_coupling_included": true, "bare_ionisation_energy_eV": 6.67, "bare_electron_affinity_eV": 4.48}, "film": {"formula": "CaWO4", "space_group": "I4_1/a", "lattice_lengths_A": [5.222, 5.222, 11.258], "face": "(112)", "cells_in_the_ending": 1, "outer_planes_before_relaxing": "O, O₂ at 1.0 Å, Ca₂W₂O at 1.7 Å, O at 2.0 Å", "on_the_relaxed_bare_face": "each element's outermost atom lies at a depth of 0.0 Å for O, 1.7 Å for W and 1.9 Å for Ca", "note": "The lattice lengths are the unstrained crystal's, and the bare levels the strained film's.", "hse06_gap_eV": 5.58, "r2scan_rvv10_gap_without_spin_orbit_coupling_eV": 4.54, "spin_orbit_coupling_included": true, "bare_ionisation_energy_eV": 8.71, "bare_electron_affinity_eV": 3.13}, "fit": "1 cell of CaWO₄(112) on 1 of CdS(11-20), with [11-1] along [0001], in 48.6 Å² and 108 atoms; the film is strained by +0.4% and −2.7% in the plane and +1.5% along its normal", "values": {"valence_offset_eV": -2.02, "conduction_offset_eV": 1.37, "work_of_separation_J_per_m2": 0.66, "shortest_distance_across_A": 2.28, "interface_dipole_eV": 0.02, "alignment": "straddling (type I), with the lower conduction edge in CdS and the higher valence edge in CdS"}, "standard_errors": {}, "definitions": {"valence_offset_eV": "The film's valence edge less the substrate's.", "conduction_offset_eV": "The film's conduction edge less the substrate's.", "work_of_separation_J_per_m2": "The energy to part the interface into two relaxed slabs, with the film still strained.", "shortest_distance_across_A": "The shortest distance between an atom of the substrate and one of the film.", "interface_dipole_eV": "How far joining raises the film's levels against the substrate's, from where a common vacuum level puts them."}, "search": ["the learned potential PET-MAD, with D3's dispersion, relaxed 32 placings, and has a work of separation of 0.65 J/m² for this one", "CdS ends, before relaxing and in one cell of its face, in Cd₂S₂, Cd₂S₂ at 2.1 Å", "CaWO₄ ends, before relaxing and in one cell of its face, in O, O₂ at 1.0 Å, Ca₂W₂O at 1.7 Å, O at 2.0 Å"], "other_endings": [], "bonding": "shortest distance across 2.28 Å (O–Cd, the film's atom first); contacts within 1.17 times their covalent radii and 0.7 Å of both atoms' shortest: O–Cd 2.1 per nm² at 2.28 Å, Ca–S 4.1 per nm² at 2.88–2.89 Å", "structure": {"cell_A": [[6.761, 0.0, 0.0], [0.0, 7.187, 0.0], [0.0, 0.0, 50.4]], "symbols": "Cd Cd S S Cd Cd S S Cd Cd S S Cd Cd S S Cd Cd S S Cd Cd S S Cd Cd S S Cd Cd S S Cd Cd S S O O O O Ca Ca W W O O O O O O O O Ca Ca W W O O O O O O O O Ca Ca W W O O O O O O O O Ca Ca W W O O O O O O O O Ca Ca W W O O O O O O O O Ca Ca W W O O O O", "substrate_atoms": 36, "positions_from_the_learned_potential_A": [[6.43, 4.38, 7.31], [3.05, 2.8, 7.31], [4.12, 4.92, 6.7], [0.74, 2.27, 6.69], [6.75, 1.17, 8.81], [3.37, 6.02, 8.82], [4.19, 1.24, 8.91], [0.81, 5.95, 8.91], [6.74, 4.77, 11.01], [3.36, 2.42, 11.01], [4.19, 4.81, 10.94], [0.81, 2.37, 10.94], [0.0, 1.2, 13.03], [3.38, 5.99, 13.03], [4.22, 1.2, 13.03], [0.84, 5.99, 13.03], [0.0, 4.79, 15.11], [3.38, 2.4, 15.11], [4.22, 4.79, 15.11], [0.84, 2.4, 15.11], [0.0, 1.2, 17.18], [3.38, 5.99, 17.18], [4.22, 1.2, 17.18], [0.84, 5.99, 17.18], [6.71, 4.75, 19.18], [3.35, 2.38, 19.24], [4.18, 4.78, 19.27], [0.81, 2.39, 19.28], [6.72, 1.26, 21.44], [3.36, 5.95, 21.4], [4.18, 1.16, 21.32], [0.85, 6.1, 21.11], [6.65, 4.8, 22.97], [3.13, 2.6, 23.04], [4.2, 4.76, 23.44], [0.72, 2.51, 23.46], [0.54, 4.22, 43.71], [4.25, 3.99, 42.77], [2.03, 2.21, 42.54], [4.66, 1.09, 42.37], [0.25, 0.91, 41.79], [3.87, 6.1, 41.83], [0.38, 4.42, 42.02], [3.67, 2.54, 41.96], [6.18, 5.93, 41.83], [1.98, 4.83, 41.28], [6.38, 2.99, 41.17], [2.36, 0.4, 40.6], [3.69, 2.83, 40.16], [6.35, 0.46, 39.6], [4.15, 5.87, 39.53], [0.0, 4.82, 39.05], [2.37, 4.42, 38.85], [5.75, 2.66, 38.84], [2.44, 0.84, 38.87], [5.72, 6.22, 38.74], [1.39, 2.26, 38.61], [4.04, 1.12, 38.1], [1.77, 6.62, 37.99], [4.45, 4.18, 37.5], [5.77, 6.56, 36.98], [1.68, 4.07, 36.49], [6.15, 2.38, 36.38], [2.05, 1.29, 35.93], [4.43, 0.88, 35.67], [1.07, 6.27, 35.68], [4.51, 4.47, 35.72], [0.99, 2.68, 35.62], [3.45, 5.86, 35.42], [6.11, 4.76, 34.96], [3.81, 3.08, 34.86], [6.49, 0.59, 34.37], [1.05, 2.97, 33.84], [3.72, 0.47, 33.36], [1.42, 5.98, 33.25], [4.08, 4.88, 32.79], [6.46, 4.47, 32.53], [3.1, 2.68, 32.55], [6.54, 0.88, 32.59], [3.03, 6.28, 32.49], [5.48, 2.27, 32.29], [1.39, 1.17, 31.83], [5.85, 6.68, 31.72], [1.76, 4.18, 31.23], [3.08, 6.56, 30.71], [5.76, 4.12, 30.2], [3.5, 2.44, 30.13], [6.13, 1.3, 29.61], [1.76, 0.92, 29.4], [5.16, 6.31, 29.41], [1.82, 4.53, 29.47], [5.09, 2.72, 29.34], [0.78, 5.94, 29.16], [3.39, 4.86, 28.69], [1.18, 3.11, 28.6], [3.83, 0.71, 28.13], [5.14, 3.09, 27.58], [1.14, 0.59, 27.06], [5.58, 5.89, 26.98], [1.36, 4.88, 26.44], [3.69, 4.69, 26.3], [0.54, 2.67, 26.35], [3.92, 1.05, 26.35], [0.38, 6.37, 26.23], [2.97, 2.5, 25.83], [5.58, 1.18, 25.76], [3.23, 6.86, 25.52], [0.25, 6.46, 24.48]], "relaxed_positions_A": [[6.43, 4.38, 7.31], [3.05, 2.8, 7.31], [4.12, 4.92, 6.7], [0.74, 2.27, 6.69], [6.75, 1.17, 8.81], [3.37, 6.02, 8.82], [4.19, 1.24, 8.91], [0.81, 5.95, 8.91], [6.74, 4.77, 11.01], [3.36, 2.42, 11.01], [4.19, 4.81, 10.94], [0.81, 2.37, 10.94], [0.0, 1.2, 13.03], [3.38, 5.99, 13.03], [4.22, 1.2, 13.03], [0.84, 5.99, 13.03], [0.0, 4.79, 15.11], [3.38, 2.4, 15.11], [4.22, 4.79, 15.11], [0.84, 2.4, 15.11], [0.0, 1.2, 17.18], [3.38, 5.99, 17.18], [4.22, 1.2, 17.18], [0.84, 5.99, 17.18], [6.71, 4.75, 19.18], [3.35, 2.38, 19.24], [4.18, 4.78, 19.28], [0.81, 2.39, 19.28], [6.72, 1.26, 21.43], [3.37, 5.95, 21.4], [4.18, 1.16, 21.33], [0.86, 6.11, 21.11], [6.65, 4.81, 22.96], [3.13, 2.59, 23.07], [4.2, 4.76, 23.46], [0.71, 2.52, 23.47], [0.53, 4.21, 43.7], [4.23, 3.99, 42.76], [2.02, 2.2, 42.53], [4.65, 1.08, 42.36], [0.23, 0.9, 41.78], [3.85, 6.09, 41.82], [0.37, 4.41, 42.01], [3.66, 2.53, 41.95], [6.16, 5.93, 41.82], [1.96, 4.82, 41.27], [6.37, 2.98, 41.16], [2.35, 0.39, 40.59], [3.68, 2.82, 40.15], [6.33, 0.46, 39.59], [4.14, 5.86, 39.52], [-0.01, 4.81, 39.04], [2.36, 4.41, 38.84], [5.73, 2.65, 38.83], [2.42, 0.83, 38.86], [5.71, 6.22, 38.73], [1.38, 2.25, 38.6], [4.02, 1.11, 38.09], [1.76, 6.62, 37.98], [4.44, 4.17, 37.49], [5.76, 6.56, 36.97], [1.67, 4.06, 36.48], [6.13, 2.38, 36.38], [2.03, 1.28, 35.92], [4.41, 0.87, 35.66], [1.05, 6.27, 35.67], [4.49, 4.46, 35.71], [0.98, 2.68, 35.61], [3.43, 5.86, 35.42], [6.1, 4.76, 34.95], [3.8, 3.08, 34.85], [6.47, 0.58, 34.36], [1.03, 2.96, 33.83], [3.7, 0.47, 33.35], [1.4, 5.97, 33.24], [4.07, 4.87, 32.78], [6.45, 4.46, 32.52], [3.09, 2.67, 32.54], [6.52, 0.87, 32.58], [3.01, 6.27, 32.48], [5.47, 2.26, 32.28], [1.37, 1.17, 31.82], [5.83, 6.67, 31.71], [1.74, 4.17, 31.23], [3.06, 6.56, 30.7], [5.76, 4.11, 30.19], [3.48, 2.45, 30.13], [6.12, 1.3, 29.63], [1.76, 0.92, 29.4], [5.15, 6.31, 29.4], [1.81, 4.52, 29.46], [5.07, 2.71, 29.33], [0.78, 5.93, 29.14], [3.4, 4.84, 28.69], [1.17, 3.1, 28.6], [3.84, 0.73, 28.14], [5.13, 3.08, 27.57], [1.14, 0.6, 27.07], [5.58, 5.9, 26.98], [1.38, 4.88, 26.47], [3.7, 4.69, 26.3], [0.54, 2.67, 26.34], [3.92, 1.05, 26.36], [0.39, 6.37, 26.24], [2.98, 2.49, 25.83], [5.59, 1.18, 25.75], [3.22, 6.86, 25.54], [0.28, 6.45, 24.5]], "largest_force_eV_per_A": 0.062}, "run_times": ["structure search with the learned potential PET-MAD and D3 (108 atoms): 376 s on 16 vCPUs (AMD EPYC).", "r²SCAN+rVV10 potentials and edges of a bulk crystal in our DFT code, 2 runs (4 to 12 atoms): 5 to 8 s each on 16 vCPUs (Intel Xeon).", "HSE06 band edges of a bulk crystal in our DFT code, 2 runs (4 to 12 atoms): 14 to 23 s each on 16 vCPUs (AMD EPYC, Intel Xeon).", "r²SCAN+rVV10 relaxation of a slab in our DFT code, 3 runs (36 to 108 atoms): 38 to 147 s each on 16 vCPUs (AMD EPYC).", "r²SCAN+rVV10 single point of a slab in our DFT code, 3 runs (36 to 108 atoms): 45 to 154 s each on 16 vCPUs (AMD EPYC, Intel Xeon)."]}